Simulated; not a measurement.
{"formula": "Tl3Cu3V2S8", "space_group": "C2", "property": "effective masses", "method": {"name": "r²SCAN without spin–orbit coupling or phonons, as the bare bands' conductivity masses, averaged over each edge's carriers at 300 K", "program": "The DFT code and BoltzTraP2 26.3.1"}, "notes": ["A carrier's mass is the harmonic mean over directions.", "The distance to the next band is the least at one k-point, among the states within 0.1 eV of the edge.", "Spin–orbit coupling on its heavy atoms can change the masses markedly.", "Coordinates of k are in the reciprocal axes of the conventional cell.", "The remaining notes are on the crystal's structure and ground state.", "r²SCAN puts Cu's and Ag's filled d levels too high, so such a compound's gap is typically 0.6 to 1.1 eV too narrow, and can close."], "caution": "Some of these results are doubtful; see the notes after them.", "values": {"electron_mass_mₑ": 5.9, "electron_masses_by_direction_mₑ": {"along b": 3.9, "at 12° from the normal to the ab plane": 6.6, "at 12° from a": 9.5}, "electron_density_of_states_mass_mₑ": 7.6, "effective_density_of_conduction_states_at_300_K_per_cm3": 5.3e+20, "conduction_bottom_at": "near k = (0.32, 0, −0.07)", "distance_to_the_next_conduction_band_eV": 0.01, "hole_mass_mₑ": 1.9, "hole_masses_by_direction_mₑ": {"along b": 0.76, "at 30° from the normal to the ab plane": 8.5, "at 10° from [10−1]": 9.9}, "hole_density_of_states_mass_mₑ": 3.5, "effective_density_of_valence_states_at_300_K_per_cm3": 1.7e+20, "valence_top_at": "zone-boundary point k = (0.5, 0.5, 0)", "distance_to_the_next_valence_band_eV": 0.15}, "structure": {"cell": {"a": 19.257, "b": 5.365, "c": 7.322, "beta": 96.93}, "sites": [["Tl", "2a", 0, 0, 0], ["Tl", "4c", 0.1849, 0.5229, 0.2123], ["Cu", "2b", 0, 0.7641, 0.5], ["Cu", "4c", 0.1265, 0.2615, 0.6808], ["V", "4c", 0.1289, 0.7613, 0.6874], ["S", "4c", 0.0409, 0.5321, 0.7526], ["S", "4c", 0.0961, 0.9881, 0.4436], ["S", "4c", 0.1629, 0.0015, 0.9195], ["S", "4c", 0.2145, 0.5273, 0.6327]], "relaxed_in": "r²SCAN", "starting_structure": "a guess, made by putting other elements into another crystal's structure, and relaxing or resizing it with learned potentials"}, "ground_state": {"method": "r²SCAN", "program": "dft", "energy_above_hull_meV_per_atom": 0, "magnetic_order": "none"}, "notes_on_the_results": {"on_the_method": {"known_error": "We have no test on bands as narrow as its electrons', whose masses depend strongly on the functional, and whose real carriers often hop as small polarons, while in our tests the holes' masses of nine semiconductors were 13% off HSE06's."}}, "run_times": {"this_property": ["r²SCAN single point with band energies, 5 runs (16 atoms, 30 k-points): from 15 s (bands at 50 k-points) to 60 s (bands at 287 k-points) on 16 vCPUs, summing to 2.9 min.", "r²SCAN single point with band energies (16 atoms, 30 k-points, bands at 1 k-point): 18 s on 4 vCPUs (Intel Xeon).", "BoltzTraP2, band interpolation and Boltzmann transport (16 atoms, 8 bands, 562 irreducible k-points): 6 s on 4 vCPUs (AMD EPYC).", "Together these used 48 vCPU-minutes."]}}